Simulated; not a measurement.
{"series": "Adsorption of HF on α-Al₂O₃(0001), beyond DFT", "what_changes": "how the surface is ended", "about": "These values are gathered from the members' own records, and the series may have further members that aren't given here. A pair of members is compared in the methods that have both. The methods disagree on it if two put it in opposite orders, each by more than any stated margin, and it's otherwise too close to tell if one is within that margin. Signs are counted likewise. A percentage is null where the mean size is within the margin. Agreement between methods doesn't show that they're right.", "quantities": [{"quantity": "adsorption energy, in eV", "methods_and_checks": ["Plane-wave PAW DFT, with one adsorbate in a periodic slab's cell. A learned potential proposed the poses, r²SCAN+rVV10 relaxed the best, and the other functionals took its lowest structure, which they relaxed again on metals and left as it was elsewhere, so another form may be lower in them. Each value is for the lowest structure found in which the adsorbate stays whole, counted from the clean slab and the free adsorbate, and is negative for binding. A member that reacted in every start, or in effect in its lowest structure, is missing. Reactions weren't searched for and no barrier was calculated, so a member with no remark on a lower product may be only metastable too. Members can also differ in their cell, as each one's coverage shows, and unlike surfaces in their slab's thickness and in how fully they're ended. The methods beyond DFT are single points on r²SCAN+rVV10's structures. The RPA takes the whole slab and PBEsol's orbitals, and rSE adds renormalised single excitations. A CCSD(T)-corrected value is RPA+rSE's on the slab, or failing that r²SCAN+rVV10's, plus CCSD(T)'s difference from it on a capped cluster."], "members": [{"member": "fluorinated α-Al₂O₃(0001), with 15.3 bridging F per nm²", "note": "0.7 per nm²; hydrogen-bonded; in r²SCAN+rVV10 its class is unchecked against measurements; in RPA+rSE its class is unchecked against measurements", "RPA+rSE": -0.13, "RPA": -0.08, "r²SCAN+rVV10": -0.16, "rev-vdW-DF2": -0.12, "RPBE-D3": -0.14, "HSE06-D3": -0.14, "ωB97M-V": -0.13}, {"member": "hydroxylated α-Al₂O₃(0001), with 15.3 bridging OH per nm²", "note": "0.7 per nm²; hydrogen-bonded; in r²SCAN+rVV10 its class is unchecked against measurements; in RPA+rSE its class is unchecked against measurements", "RPA+rSE": -0.86, "RPA": -0.72, "r²SCAN+rVV10": -0.95, "rev-vdW-DF2": -0.9, "RPBE-D3": -0.84, "HSE06-D3": -0.89, "ωB97M-V": -0.84}], "agreement": {"margin": 0.05, "all methods": {"on_each_member's_sign": {"agree": 2, "disagree": 0}, "on_each_pair's_order": {"agree": 1, "disagree": 0}}, "RPA against RPA+rSE": {"on_each_member's_sign": {"agree": 2, "disagree": 0}, "on_each_pair's_order": {"agree": 1, "disagree": 0}, "mean_difference": 0.095, "mean_absolute_difference_as_percent_of_the_mean_size": 19.2, "mean_absolute_difference_in_changes_between_members_as_percent_of_their_mean_size": 12.3}, "r²SCAN+rVV10 against RPA+rSE": {"on_each_member's_sign": {"agree": 2, "disagree": 0}, "on_each_pair's_order": {"agree": 1, "disagree": 0}, "mean_difference": -0.06, "mean_absolute_difference_as_percent_of_the_mean_size": 12.1, "mean_absolute_difference_in_changes_between_members_as_percent_of_their_mean_size": 8.2}, "rev-vdW-DF2 against RPA+rSE": {"on_each_member's_sign": {"agree": 2, "disagree": 0}, "on_each_pair's_order": {"agree": 1, "disagree": 0}, "mean_difference": -0.015, "mean_absolute_difference_as_percent_of_the_mean_size": 5.1, "mean_absolute_difference_in_changes_between_members_as_percent_of_their_mean_size": 6.8}, "RPBE-D3 against RPA+rSE": {"on_each_member's_sign": {"agree": 2, "disagree": 0}, "on_each_pair's_order": {"agree": 1, "disagree": 0}, "mean_difference": 0.005, "mean_absolute_difference_as_percent_of_the_mean_size": 3.0, "mean_absolute_difference_in_changes_between_members_as_percent_of_their_mean_size": 4.1}, "HSE06-D3 against RPA+rSE": {"on_each_member's_sign": {"agree": 2, "disagree": 0}, "on_each_pair's_order": {"agree": 1, "disagree": 0}, "mean_difference": -0.02, "mean_absolute_difference_as_percent_of_the_mean_size": 4.0, "mean_absolute_difference_in_changes_between_members_as_percent_of_their_mean_size": 2.7}, "ωB97M-V against RPA+rSE": {"on_each_member's_sign": {"agree": 2, "disagree": 0}, "on_each_pair's_order": {"agree": 1, "disagree": 0}, "mean_difference": 0.01, "mean_absolute_difference_as_percent_of_the_mean_size": 2.0, "mean_absolute_difference_in_changes_between_members_as_percent_of_their_mean_size": 2.7}}}]}